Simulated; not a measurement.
{"formula": "LaNiC", "space_group": "P4_2/mmc", "property": "Bader charges", "method": {"name": "r²SCAN, with Bader's analysis of the density", "program": "our DFT code", "known_error": "In our tests on over 100 crystals, our DFT code's and VASP's mean charges of an element differed by 0.01 e in the median, and by about 0.3 e at most, in perchlorates, where our DFT code's match a calculation with all the electrons."}, "notes": ["A Bader charge is not an oxidation state: in a salt it's usually smaller, and in an alloy it also counts how the atoms share the space.", "Our own script averages the atoms' charges, and gives any maximum of the density on a bond between two like atoms of a non-metal or metalloid to those atoms.", "Electrons between the atoms, as in an electride, count as an atom's unless the density has a maximum there."], "values": {"mean_charges_e": {"La": 1.61, "Ni": -0.14, "C": -1.47}, "mean_basin_volumes_Å3": {"La": 20.9, "Ni": 17.5, "C": 13.5}}, "structure": {"cell": {"a": 3.679, "c": 7.662}, "sites": [["La", "2e", 0, 0, 0.25], ["Ni", "2b", 0.5, 0.5, 0], ["C", "2c", 0, 0.5, 0]], "relaxed_in": "r²SCAN", "starting_structure": "a guess, made by putting other elements into a known structure and scaling its cell"}, "ground_state": {"method": "r²SCAN", "program": "our DFT code", "energy_above_hull_meV_per_atom": 0, "magnetic_order": "none"}, "run_times": {"this_property": ["Our DFT code, r²SCAN single point with Bader charges (6 atoms, 968 k-points): 17 s on 4 vCPUs (AMD EPYC)."]}}